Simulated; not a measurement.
{"formula": "Fr2KYAt6", "space_group": "Fm-3m", "property": "electric field gradients and quadrupole couplings", "method": {"name": "r²SCAN+rVV10", "program": "dft", "known_error": "In our tests on 74 crystals, 83 quadrupole couplings of various elements lay typically 10% from the measured ones, and within 25% four times in five, though small ones can be far off."}, "notes": ["The gradients are for atoms at rest. Vzz is the tensor's principal value of largest size.", "Spin–orbit coupling is left out, which can move the gradients at and beside At. In our tests it moved some heavy elements' by next to nothing, and Bi's in Bi₂Se₃ by over half.", "We haven't compared a gradient at At with measurement, so the known error doesn't cover it.", "The remaining notes are on the crystal's structure and ground state.", "Nearly all the compounds of At and Fr from which the hull is built are copies of like elements' compounds, so a missing competing phase is likelier than usual.", "Spin–orbit coupling, left out unless a result names it, is strong in At. In our r²SCAN tests it raised four astatides' formation energies by 0.2 eV per At atom, lowered KAtF₄'s by as much, and narrowed the astatides' gaps by up to 0.9 eV.", "The gap in r²SCAN+rVV10 is typically 20 to 30% too narrow, by our tests.", "With spin–orbit coupling a gap in r²SCAN+rVV10 is usually too narrow, so it needn't be nearer the real one than the gap without."], "structure": {"cell": {"a": 12.836}, "sites": [["Fr", "8c", 0.25, 0.25, 0.25], ["K", "4a", 0, 0, 0], ["Y", "4b", 0.5, 0.5, 0.5], ["At", "24e", 0.26, 0, 0]], "relaxed_in": "r²SCAN+rVV10", "starting_structure": "a guess, made by putting other elements into another crystal's structure, with its cell estimated from like compounds, by learned potentials and a fit to DFT's volumes"}, "values": {"sites": {"Fr": {"Vzz_1e21_V_per_m2": 0.0}, "K": {"Vzz_1e21_V_per_m2": 0.0}, "Y": {"Vzz_1e21_V_per_m2": 0.0}, "At": {"Vzz_1e21_V_per_m2": 24.8, "asymmetry": 0.0, "Vzz_axis": "along ⟨100⟩ (along its bonds to K and Y)"}}}, "ground_state": {"method": "r²SCAN+rVV10", "program": "dft", "energy_above_hull_meV_per_atom": 45, "magnetic_order": "none"}, "notes_on_the_results": {"notes": ["Among the atoms of At, Vzz lies along 3 different directions.", "By Löwdin's projections, At's p orbital along the axis of Vzz holds 1.75 electrons, and the two across it 1.89 each on average. These counts move charge from anions to cations, so they compare only between sites with like neighbours, and to about 0.03 electron. In our tests an imbalance of under 0.2 electron followed the gradient poorly."]}, "run_times": {"this_property": ["r²SCAN+rVV10 single point with electric field gradients (10 atoms, 4×4×4 k-mesh): 44 s on 4 vCPUs (Intel Xeon).", "r²SCAN+rVV10 single point (10 atoms, 4×4×4 k-mesh): 35 s on 4 vCPUs (Intel Xeon).", "Together these used 5.3 vCPU-minutes."]}}